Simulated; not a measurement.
{"series": "Pairs of Fe on a site of Ga with a defect on a site of Ga in β-Ga2O3, at the charge 0", "what_changes": "the partner", "about": "These values are gathered from the members' own records, and the series may have further members that aren't given here. A pair of members is compared in the methods that have both. The methods disagree on it if two put it in opposite orders, each by more than any stated margin, and it's otherwise too close to tell if one is within that margin. Signs are counted likewise. A percentage is null where the mean size is within the margin. Agreement between methods doesn't show that they're right.", "quantities": [{"quantity": "the relaxation volume, in Å³", "methods_and_checks": ["Plane-wave PAW DFT, from supercells' stresses, with each method on its own lattice. Against measurements, and as a share of their mean size, HSE06 missed the volumes of 12 dopants in Si, Ge, GaAs and diamond by 20% on average, the pressure shifts of 16 levels in Si, Ge, GaAs and InP by 19%, and the traceless dipoles of 6 defects in Si and diamond by 26%, with every clear sign right. Most of those levels' shifts are largely the band's own. No other host was checked, and so no oxide or nitride."], "members": [{"member": "Be on a site of Ga", "HSE06": -6.2, "DD-r²SCAN": -5.3, "r²SCAN": -6.4}, {"member": "Ca on a site of Ga", "HSE06": 11.2, "DD-r²SCAN": 11.2, "r²SCAN": 11.2}, {"member": "Ge on a site of Ga", "HSE06": 3.8, "DD-r²SCAN": 3.9, "r²SCAN": 3.7}, {"member": "Hf on a site of Ga", "HSE06": 12.5, "DD-r²SCAN": 12.7, "r²SCAN": 11.9}, {"member": "Li on a site of Ga", "HSE06": -0.2, "DD-r²SCAN": 0.0, "r²SCAN": -0.6}, {"member": "Mg on a site of Ga", "HSE06": 1.8, "DD-r²SCAN": 1.9, "r²SCAN": 1.8}, {"member": "Si on a site of Ga", "HSE06": 0.2, "DD-r²SCAN": 0.4, "r²SCAN": 0.1}, {"member": "Sn on a site of Ga", "HSE06": 10.7, "DD-r²SCAN": 10.6, "r²SCAN": 10.8}, {"member": "Zn on a site of Ga", "HSE06": 1.5, "DD-r²SCAN": 1.8, "r²SCAN": 1.3}, {"member": "Zr on a site of Ga", "HSE06": 12.9, "DD-r²SCAN": 13.2, "r²SCAN": 12.5}], "agreement": {"margin": 0.7, "all methods": {"on_each_member's_sign": {"agree": 8, "disagree": 0, "too_close_to_tell": 2}, "on_each_pair's_order": {"agree": 40, "disagree": 0, "too_close_to_tell": 5}}, "DD-r²SCAN against HSE06": {"on_each_member's_sign": {"agree": 8, "disagree": 0, "too_close_to_tell": 2}, "on_each_pair's_order": {"agree": 41, "disagree": 0, "too_close_to_tell": 4}, "mean_difference": 0.22, "mean_absolute_difference_as_percent_of_the_mean_size": 3.9, "mean_absolute_difference_in_changes_between_members_as_percent_of_their_mean_size": 3.6}, "r²SCAN against HSE06": {"on_each_member's_sign": {"agree": 8, "disagree": 0, "too_close_to_tell": 2}, "on_each_pair's_order": {"agree": 40, "disagree": 0, "too_close_to_tell": 5}, "mean_difference": -0.19, "mean_absolute_difference_as_percent_of_the_mean_size": 3.4, "mean_absolute_difference_in_changes_between_members_as_percent_of_their_mean_size": 3.3}}}]}